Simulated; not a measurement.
{"film": "amorphous In–Ga–Zn oxide (In:Ga:Zn = 10:1:1)", "defect": "an added N₂ molecule", "series": "N₂ molecules in amorphous In–Ga–Zn oxide (In:Ga:Zn = 10:1:1), from site to site", "method": "Plane-wave PAW DFT in our DFT code, at the one k-point (¼, ¼, ¼) and at the film's own fixed lattice. r²SCAN found the structures, with the middle of a smooth cutoff at 330 eV in the searches and then at 540 eV. HSE06, DD-PBE0 and HISS are single points at those structures, at 510 eV. DD-PBE0 has 1/ε∞ = 0.25 of exact exchange, by the film's calculated ε∞, and HISS is a double range-separated hybrid. An even number of electrons was relaxed without spin, and then tested for a lower magnetic state in r²SCAN, but not in the hybrids. \"HSE06, relaxed\" is no single point, but has each structure converged again in HSE06. At each charge DFT relaxed starting structures about the site. Where a first round of those gave a form of the wanted sort, with an even number of electrons, a learned potential proposed more. The lowest form of that sort was taken, which needn't be the lowest in the cell. Where hops were searched, it then settled, step by step, into any lower minimum that it reaches with its charge kept, either over less than 0.2 eV or, if that minimum is no hop away, by a way no higher than its lowest hop. The film wasn't annealed about it. Only whole, neutral N₂ was searched. The first starts lay within about 3.5 Å of the chosen O, and were followed wherever they relaxed to. No dispersion correction was added, which would lower a molecule's energy in the film. Its turning and rattling are treated as harmonic vibrations, which is crude in a wide void. A formation energy counts from the free molecule at rest. The edges are from a 2×2×2 mesh through Γ. Electrons that spread over more than a quarter of the atoms are the band's, and give no value. Atoms' charges and spins, lengths and harmonic wavenumbers are r²SCAN's, the last with all but the defect's own atoms held. A free energy adds the ideal gases, those atoms' modes and an O₂'s spin states, less the chosen O's three modes for each O of the film that those atoms include or replace, and no other change in the film's vibrations or edges. To see whether the glass itself had relaxed, each of r²SCAN's forms was undone and relaxed, which can miss a gain. A form one hop away wasn't, and may include one. It's the end of a hop that was recorded, and others may end lower. In, Ga and Zn count as bonded to O, F or N within 2.65, 2.35 and 2.5 Å, and to Cl within 0.35 more. Two anions are bonded within 2.1 Å, or 2.3 with Cl. A metal's count of O leaves out an added O₂. Its bond to O is broken or made if it passes that length by 0.15 Å on both sides. Coordinates are in Å from the middle of the defect's anions, or from the O that has most of a lone hole, as are a form's distances to the chosen site and to other forms. The film's change leaves out any atom that is added or taken out, with its bonds.", "film's_making": "The film is modelled by 7 cubic, periodic and stoichiometric cells of 177 atoms, with no surface and no hydrogen of their own. A learned potential cooled each from a melt, at 30 K/ps from 1,900 to 700 K, at no pressure. Most compositions were cooled more slowly, but those like this one then tend to crystallise. 1 more of this film's cells was dropped for beginning to crystallise. r²SCAN relaxed the cells to zero pressure, though a cube keeps a shear stress of about 1 GPa, and aged them: it put a vacancy (neutral, and +2) or a proton at each O, or a hydride beside each metal atom, relaxed, undid that and relaxed again, and kept any form that was over 0.04 eV lower with no O–O or metal–metal bond. A wider search can still find lower ones. A sputtered or ALD film isn't made so, and its structure may differ.", "known_errors": "At 30 sites of ten such defects in three compositions, r²SCAN's search was repeated with up to twice the starts and other random shakes. Of their 55 forms, 51 kept their energy within 0.05 eV. The other four differed by 0.3 to 0.5 eV (20 to 35% of r²SCAN's mean gap), two each way, so a search can miss a lower form. In cells four times as large, relaxed again in r²SCAN at the lower cutoff and with no new search, 55 formation energies moved by 0.13 eV, and 39 levels by 0.12 (root mean squares; both about 9% of that gap). Those of charged added O, of two holes and of two trapped electrons moved by up to 0.5. At the same structures, 16 r²SCAN levels differed in VASP by 0.04 eV, and 47 formation energies by 0.08 (root mean squares; 3 and 6% of that gap).", "lab_check": "No energy or level of this defect in an amorphous film was compared with a measurement, so those and their trends with composition are unchecked.", "cell": {"atoms": "In60 Ga6 Zn6 O105", "side_Å": 13.35, "film's_density_g/cm³": 6.57}, "site": "cell 5, site 114, an O that was chosen beside its cell's widest void", "cell's_gap_eV": {"r²SCAN": 0.99, "HSE06": 2.01, "DD-PBE0": 2.7, "HISS": 2.91, "HSE06, relaxed": 2.12}, "charges": [{"charge": "0", "starting_structures": "27", "it_is": "an N₂ molecule", "bonds": ["N–N at 1.096 Å"], "its_anions": [{"atom": "N", "its_metals_(and_how_many_O_each_has)": "In at 2.64 Å (5 O)", "Bader_charge_e": -0.03}, {"atom": "N", "its_metals_(and_how_many_O_each_has)": "In at 2.47 Å (5 O)", "Bader_charge_e": -0.08}], "from_the_chosen_site_Å": 2.57, "film's_change": {"furthest_move": "In by 1.03 Å", "move_over_0.5_Å": "2 In and 3 O", "bonds_broken": "3 In–O", "bonds_made": "4 In–O and 1 Zn–O"}, "atoms_within_3.5_Å_xyz": "N 0.10 -0.31 -0.44; N -0.10 0.31 0.44; O -1.32 2.45 -0.31; O 2.25 -1.65 -0.31; O -1.76 -2.11 0.65; O -1.92 -0.90 -1.89; In 2.32 -0.17 -1.87; In 0.29 1.48 2.58; In -2.65 0.90 -1.05; O 0.81 1.01 -2.72; Ga 2.29 -1.50 1.49; O 1.91 0.02 2.53; O 1.21 2.71 1.16; O -0.98 -0.14 3.09; O -3.27 0.37 0.82", "its_own_atoms'_wavenumbers_cm⁻¹": [2359, 337, 249, 201, 180, 156], "formation_energy_eV": {"r²SCAN": 1.37, "HSE06": 1.75, "DD-PBE0": 1.73, "HISS": 1.67, "HSE06, relaxed": 1.75}, "to_add_for_a_free_energy_eV": {"against": "1 bar of N₂"}}], "notes": ["At charge 0, the film doesn't go back once the defect is undone, but in r²SCAN stays 0.35 eV over where it began."], "note_on_the_runs": "A run of rough relaxations has up to four, with the time of all and the steps of the longest.", "run_times": ["rough r²SCAN relaxations of a search, in our DFT code, 8 runs (177 to 179 atoms): 104 to 971 s each on 4 vCPUs (AMD EPYC, Intel Xeon).", "relaxations with a learned potential, and not DFT (179 atoms): 8 s on one shared H100.", "r²SCAN relaxation and single point, in our DFT code, 2 runs (177 to 179 atoms): 255 to 460 s each on 8 vCPUs (AMD EPYC, AMD EPYC 9755).", "single points in HSE06, DD-PBE0, HISS, with the search for lower states, in our DFT code (179 atoms): 42 s on one H100.", "HSE06 relaxation and single point, in our DFT code (179 atoms): 27 s on one H100.", "r²SCAN force constants by finite differences, in our DFT code, 2 runs (177 to 179 atoms): 435 to 714 s each on 8 vCPUs (AMD EPYC 9755).", "the molecule N₂ in each method, with its modes, in our DFT code (2 atoms): 176 s on 8 vCPUs (AMD EPYC 9755).", "rough r²SCAN relaxations of a search, in our DFT code (177 atoms): 34 s on 8 vCPUs (AMD EPYC).", "r²SCAN relaxation and single point, in our DFT code (177 atoms): 12 s on one H200.", "single points in HSE06, DD-PBE0, HISS, with the search for lower states, in our DFT code (177 atoms): 42 s on one H200.", "HSE06 relaxation and single point, in our DFT code (177 atoms): 22 s on one H200.", "single points in r²SCAN, HSE06, DD-PBE0, HISS, with the search for lower states, in our DFT code (177 atoms): 136 s on one H200.", "single points in HSE06, with the search for lower states, in our DFT code (177 atoms): 42 s on one H200."]}